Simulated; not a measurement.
{"formula": "CsBeH3", "space_group": "C2/m", "property": "effective masses", "method": {"name": "r²SCAN without spin–orbit coupling or phonons, as the bare bands' conductivity masses, averaged over each edge's carriers at 300 K", "program": "The DFT code and BoltzTraP2 26.3.1", "known_error": "In our tests against HSE06 with spin–orbit coupling, r²SCAN's mean masses were 8% off for the electrons of 12 semiconductors and 13% off for the holes of nine, which were mostly too light."}, "notes": ["A carrier's mass is the harmonic mean over directions.", "The distance to the next band is the least at one k-point, among the states within 0.1 eV of the edge.", "Coordinates of k are in the reciprocal axes of the conventional cell.", "The remaining notes are on the crystal's structure and ground state.", "The gap in r²SCAN is typically 20 to 30% too narrow, by our tests."], "structure": {"cell": {"a": 9.689, "b": 7.237, "c": 4.843, "beta": 92.97}, "sites": [["Cs", "4i", 0.1864, 0, 0.3304], ["Be", "4g", 0, 0.3557, 0], ["H", "4i", 0.4156, 0, 0.8482], ["H", "8j", 0.082, 0.2476, 0.8266]], "relaxed_in": "r²SCAN", "starting_structure": "a guess, made by putting other elements into another crystal's structure, and relaxing or resizing it with learned potentials"}, "values": {"electron_mass_mₑ": 0.74, "electron_masses_by_direction_mₑ": {"along b": 0.45, "at 26° from [101]": 0.61, "at 11° from [10−1]": 5.7}, "electron_density_of_states_mass_mₑ": 2.1, "effective_density_of_conduction_states_at_300_K_per_cm3": 7.7e+19, "conduction_bottom_at": "near k = (0.1, 0.36, 0.46)", "distance_to_the_next_conduction_band_eV": 0.93, "hole_mass_mₑ": 2.0, "hole_masses_by_direction_mₑ": {"along b": 1.4, "at 22° from the normal to the ab plane": 2.1, "at 4° from [10−1]": 3.6}, "hole_density_of_states_mass_mₑ": 3.2, "effective_density_of_valence_states_at_300_K_per_cm3": 1.4e+20, "valence_top_at": "near k = (0.74, 0, 0.11)", "distance_to_the_next_valence_band_eV": 0.57}, "ground_state": {"method": "r²SCAN", "program": "dft", "energy_above_hull_meV_per_atom": 0, "magnetic_order": "none"}, "run_times": {"this_property": ["r²SCAN single point with band energies, 2 runs (10 atoms, 60 k-points): 4 s (bands at 2 k-points) and 8 s (bands at 86 k-points) on 4 vCPUs (AMD EPYC).", "r²SCAN single point with band energies, 4 runs (10 atoms, 60 k-points): from 5 s (bands at 264 k-points) to 6 s (bands at 320 k-points) on 16 vCPUs (AMD EPYC), summing to 22 s.", "BoltzTraP2, band interpolation and Boltzmann transport (10 atoms, 2 bands, 582 irreducible k-points): 7 s on 4 vCPUs (AMD EPYC).", "Together these used 7.1 vCPU-minutes."]}}